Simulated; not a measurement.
{"reaction": "Si(CH3)3(N(CH3)2) + SiH2Cl2 → SiCl(CH3)3 + SiH2ClN(CH3)2", "what": "Exchange of ligands in the gas: N(CH3)2 on Si changes places with Cl on the Si of SiH2Cl2.", "about": "One reaction of two uncharged molecules in the gas. The first is a precursor for atomic layer or chemical vapour deposition, a fragment of one or the product of its earlier exchanges, and the other a co-reactant, etchant, by-product or radical that it may meet. Such reactions run where doses overlap, and are only analogues of those on a surface. The reaction was listed by rule, so the same pair may react faster in another way, and its molecules may never have been made. Each is taken as a monomer, though some, such as BH3 and many of Al's, dimerise. Formulas show which atoms are joined, and no multiple bonds.", "method": {"program": "PySCF 2.15.1, in Gaussian basis sets with density fitting. Elements beyond Kr have scalar-relativistic core potentials, and lighter ones no relativity.", "search": "The learned potential OrbMol-v2 searched each molecule's shapes, conformers and spins. It sought the path from random guesses with the bonds half made, and by drawing the free molecules together, and followed each saddle down on both sides. Isomers of one complex are taken to interconvert freely.", "structures": "The lowest few forms of each molecule and the lowest path's saddles were relaxed in ωB97X-D3(BJ), in def2-TZVP with def2-SVP on C and H. So were that path's intermediates, and the reactants' complex and the deepest one where the potential binds them by over 34 kJ/mol, in one whole spin. That functional also gave the harmonic vibrations (by finite differences), the dipoles, the Mayer bond orders and the Hirshfeld charges, whose free atoms are spherical, spin-restricted Hartree–Fock ones.", "energies": "Single points on those structures in def2-TZVPD, with no counterpoise correction. ωB97M-V is the main method, and each molecule has the spin that is lowest in it. Open shells are unrestricted, and so is a singlet saddle, pair's complex or molecule with a partly filled d shell, where ωB97X-D3(BJ) finds that lower. Those states were tested for stability only in that functional, from which the others start. The d⁰ molecules of Cr, Ru and Os were tested too, unless a doubt says otherwise, but are taken as open shells only where all four functionals prefer that by 8 kJ/mol or more, since exact exchange favours it. Other singlet molecules are restricted and untested. r²SCAN has no exact exchange, and usually puts barriers too low. Spin–orbit coupling is left out, but for the levels of free O, OH and halogen atoms, which are from separate first-order PBE0 runs in our DFT code.", "CCSD(T)": "On restricted Hartree–Fock orbitals with a frozen core, in def2-TZVPP, plus MP2's change on going to def2-QZVPP. It isn't extrapolated to a complete basis. Transition metals' outer s and p shells, and the d shells of Ga to Br and In to I, are correlated in these valence bases with no counterpoise correction, which overbinds their saddles and complexes (by up to 26 kJ/mol, or 39%, in a few tests in MP2).", "thermal_terms": "Ideal gases at 1 bar, of rigid rotors with unscaled harmonic vibrations, each in one conformer. The entropy of modes under about 100 cm⁻¹ is damped by Grimme's formula. All the methods share these terms.", "rates": "Transition-state theory from the free reactants over each saddle, with Eckart's tunnelling. That is in series with their meeting, as hard spheres 5 Å across, and with the products' parting, by detailed balance with such a meeting (or for a single product, with its falling apart at kT/h). They're forward rates, in the limit of high pressure, with any complex in a steady state. An error of 10 kJ/mol changes one eightfold at 300 °C. The shared entropies' error can be tenfold too, and isn't in the spread."}, "known_errors": ["Against measurements on small molecules, ωB97M-V missed three of our five marks. Its reaction enthalpies are off by 7 kJ/mol on average (8%) in 27 cases with no transition metal, which passed, and by 20 (24%) in 14 with one, which missed. Its 16 rates of abstraction are off threefold on average, which passed. Its 12 other rates are off twentyfold, and their changes between like cases by 106%, which missed. The worst are its only two of transition metals: Ti(NMe2)4 with NH3 is ten million times too slow, for no known reason, and Fe(CO)4 with H2, which changes spin, 20,000 times too fast. Its 20 activation energies are off by 7 kJ/mol (42%), which missed. In that order CCSD(T), which lacks that Ti case, is off by 6%, 16%, elevenfold, eightfold and 21%. Four more cases have no calculated rate. Nearly all the rates are of silanes and germanes, and none is of Mo, W, Ru, Rh or Ir, nor of an exchange between centres, a silylation, an addition to an oxo or a transfer of O.", "In 47 random cases with a rate, most of them small, a separate search from other random starts gave one over ten times higher in 1 (2%), by 300,000 times, and over ten times lower in 2.", "DFT refines only the potential's lowest saddle for a stage, unless that fails. "], "molecules": {"Si(CH3)3(N(CH3)2)": {"spin": "singlet", "reacting_bonds": ["Si–N 1.74 Å, order 1.07"], "charges_e": ["Si +0.41"], "dipole_D": 0.31, "symmetry_number": 1}, "SiH2Cl2": {"spin": "singlet", "reacting_bonds": ["Si–Cl 2.04 Å, order 1.18"], "charges_e": ["Si +0.35"], "dipole_D": 1.23, "symmetry_number": 2}, "SiCl(CH3)3": {"spin": "singlet", "reacting_bonds": ["Si–Cl 2.08 Å, order 1.09"], "charges_e": ["Si +0.39"], "dipole_D": 2.32, "symmetry_number": 3}, "SiH2ClN(CH3)2": {"spin": "singlet", "reacting_bonds": ["Si–N 1.70 Å, order 1.21"], "charges_e": ["Si +0.36"], "dipole_D": 2.21, "symmetry_number": 1}}, "reaction_enthalpy_at_298_K_kJ_mol": {"ωB97M-V": -35.4, "PW6B95-D3(BJ)": -36.5, "PBE0-D3(BJ)": -36.9, "r²SCAN-D4": -36.3, "CCSD(T)": -34.2, "range": "2.7 kJ/mol, 8% of their mean size", "signs": "agree"}, "of_which_zero_point_kJ_mol": 1.7, "reaction_entropy_at_298_K_J_mol_K": -3.0, "ωB97M-V_reaction_free_energy_at_1_bar_kJ_mol": {"100 °C": -34.3, "200 °C": -34.0, "300 °C": -33.8, "400 °C": -33.5}, "paths": [{"whole_spin": "singlet", "tries": 128, "path": "The lowest found. A lower one may exist.", "stages": [{"saddle_between": "the reactants' complex and the products' complex, by descents on the potential, whose saddle is like this one", "imaginary_mode_cm-1": "127i", "enthalpy_over_the_free_reactants_at_298_K_kJ_mol": {"ωB97M-V": 73.7, "PW6B95-D3(BJ)": 70.1, "PBE0-D3(BJ)": 72.4, "r²SCAN-D4": 78.0, "range": "7.9 kJ/mol, 11% of their mean size", "signs": "agree"}, "of_which_zero_point_kJ_mol": 14.2, "entropy_at_298_K_J_mol_K": -219.6, "parting": ["Si–N 2.07 Å, order 0.60", "Si–Cl 2.44 Å, order 0.48"], "forming": ["Si–Cl 2.41 Å, order 0.58", "Si–N 1.84 Å, order 0.81"], "charge_on_the_first_reactants_atoms_e": 0.18, "structure_Å": "C 0.00 0.00 0.00; H -0.14 1.09 0.04; H 0.99 -0.22 -0.42; H -0.06 -0.41 1.02; N -1.06 -0.62 -0.84; C -0.90 -0.19 -2.26; H -0.11 -0.78 -2.74; H -1.84 -0.34 -2.80; H -0.64 0.87 -2.31; Si -0.88 -2.68 -0.76; C -2.05 -3.06 -2.17; H -3.00 -2.52 -2.08; H -2.28 -4.13 -2.15; H -1.61 -2.83 -3.15; C 0.95 -2.60 -1.31; H 1.31 -1.78 -1.94; H 1.60 -2.66 -0.43; H 1.10 -3.53 -1.87; C -0.65 -4.27 0.25; H -0.12 -4.07 1.20; H -0.04 -4.98 -0.33; H -1.61 -4.73 0.50; Cl -2.42 -2.15 1.02; Si -2.66 -0.03 -0.15; H -3.83 -0.64 -0.80; H -2.63 0.49 1.22; Cl -2.78 1.90 -1.08"}], "lowest_complexes_found": [{"what": "the reactants' complex", "enthalpy_over_the_free_reactants_at_298_K_kJ_mol": {"ωB97M-V": -23.2, "PW6B95-D3(BJ)": -23.2, "PBE0-D3(BJ)": -21.6, "r²SCAN-D4": -17.5, "range": "5.7 kJ/mol, 27% of their mean size", "signs": "agree"}, "entropy_at_298_K_J_mol_K": -193.0, "parting": ["Si–N 1.80 Å, order 0.84", "Si–Cl 2.07 Å, order 1.07"], "forming": ["Si–Cl 3.50 Å, order 0.03", "Si–N 2.31 Å, order 0.34"], "charge_on_the_first_reactants_atoms_e": 0.19}]}], "rates": {"°C": [100, 200, 300, 400], "log10_rate_constant_cm3_per_molecule_and_s": {"ωB97M-V": [-28.2, -25.8, -24.2, -23.0], "PW6B95-D3(BJ)": [-27.7, -25.4, -23.8, -22.7], "PBE0-D3(BJ)": [-28.0, -25.6, -24.1, -22.9], "r²SCAN-D4": [-28.8, -26.2, -24.6, -23.3], "range": [1.1, 0.8, 0.8, 0.6]}, "ωB97M-V_log10_chance_per_collision": [-18.6, -16.3, -14.7, -13.6], "ωB97M-V_limited_at_300_°C_by": "a saddle", "ωB97M-V_tunnelling_factor_at_the_highest_saddle": [1.0, 1.0, 1.0, 1.0]}, "run_times": ["search over shapes, conformers and spins, with the learned potential OrbMol-v2, 4 runs (5 to 22 atoms): 13 to 74 s each on 4 vCPUs (AMD EPYC, Intel Xeon).", "ωB97X-D3(BJ) relaxations and vibrations, and single points in four functionals, in PySCF, 3 runs (13 to 22 atoms): 227 to 660 s each on 8 vCPUs (AMD EPYC, Intel Xeon).", "ωB97X-D3(BJ) relaxations and vibrations, and single points in four functionals, in PySCF (5 atoms): 66 s on 4 vCPUs (AMD EPYC).", "search for a reaction's path, with the learned potential OrbMol-v2, 2 runs (27 atoms): 458 to 1,022 s each on 16 vCPUs (AMD EPYC, Intel Xeon).", "ωB97X-D3(BJ) saddle search and vibrations, and single points in four functionals, in PySCF (27 atoms): 2,416 s on 16 vCPUs (AMD EPYC).", "ωB97X-D3(BJ) relaxation of a complex, its vibrations, and single points in four functionals, in PySCF (27 atoms): 2,454 s on 16 vCPUs (AMD EPYC).", "CCSD(T) in a triple-zeta basis, and MP2 in that and a quadruple-zeta one, in PySCF (22 atoms): 2,165 s on 32 vCPUs (AMD EPYC).", "CCSD(T) in a triple-zeta basis, and MP2 in that and a quadruple-zeta one, in PySCF (5 atoms): 63 s on 4 vCPUs (AMD EPYC).", "CCSD(T) in a triple-zeta basis, and MP2 in that and a quadruple-zeta one, in PySCF (14 atoms): 504 s on 16 vCPUs (AMD EPYC).", "CCSD(T) in a triple-zeta basis, and MP2 in that and a quadruple-zeta one, in PySCF (13 atoms): 1,126 s on 8 vCPUs (AMD EPYC)."]}